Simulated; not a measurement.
{"property": "nucleation of a metal on a surface: a small cluster, flat against heaped", "metal": "Pd", "atoms": 3, "substrate": "Ag(111)", "series": ["Pd clusters on Ag(111), by the number of atoms", "Clusters of 3 atoms on Ag(111), by the metal", "Clusters of 3 Pd atoms, by the substrate"], "slab": "The slab was cut from the bulk crystal, and its lowest 32 atoms are held. Its cell has 64 atoms.", "method": "Plane-wave PAW DFT, with a dipole correction, a 3×3 k-mesh and 0.15 eV of Gaussian smearing, from which the energies are extrapolated to none. r²SCAN+rVV10 (cutoff 450 eV) chose the structures. RPBE (420 eV) and PBEsol (420 eV) relaxed those again wherever they give a value, with no wider search. Each of these has its own lattice constant. In the DFT code each final energy had a search for lower electronic states with collinear spins, which doesn't try every magnetic order. There is no spin–orbit, zero-point or thermal term, and no vibrations were calculated. The free atom is in each method's lowest state, which needn't be the real atom's.", "search": "The learned potentials PET-MAD-S v1.6.0 and PET-OMat-S v1.0.0 (with D3) relaxed 200 random, grown and altered starts, and any that split or came within 4.3 Å of its periodic image was dropped. r²SCAN+rVV10 at 450 eV on a 2×2 k-mesh shifted off Γ began to relax 8 of their low structures, and went on with 5, of which 2 had the full settings. A potential also chose some of the relaxations' steps, but every structure here ends on DFT's own forces (at most 0.06 eV/Å, or 0.08 in the other relaxed methods).", "definitions": "A cluster is heaped if an atom sits on top of others, or stands over 1.2 Å above one and clearly further from the slab, so an upright one counts. Any other is called flat, and can be tilted, puckered or even three-dimensional. Either may be a saddle. One under which a bond of the slab has parted counts apart, as reacted. Reactions, alloying and defects weren't searched for. But for their difference, the energies are of the lower of flat and heaped, and a positive binding is a gain.", "known_errors": "This method missed our own marks against measurements. In r²SCAN+rVV10, dimers' binding on metals had a median error of 47% (0.09 eV; always guessing the measured median gives 34%), too strong in 6 of 14, with the right sign in 10 of 11 changes over 0.1 eV. Lone atoms' binding, nearly all on metals, had a median error of 26% (0.53 eV; always guessing the measured median gives 15%), too strong in 21 of 26, with the right sign in 48 of 62 changes over 0.1 eV. Whether the flat cluster of six is the lower gave the observed wetting in 50 of 59 pairs, and wrongly said 'wets' in 9 and 'does not wet' in 0, while guessing that metals alone are wetted gets 50. No nitride, silica or passivated face was among these. A search of twice the effort from another seed, on 25 random pairs of this sort, ended over 0.1 eV lower for 8 of 129 structures and as much higher for 1 (by at most 1.2 eV, or 11% of that one's binding against free atoms). It found 6 forms that the first hadn't, and missed 3. With a denser mesh (and a metal one layer thicker) or a wider sheet, the binding per atom of 12 clusters of four against free atoms moved by at most 0.09 eV (2%). Heaped less flat moved by at most 0.11 eV (10% of its mean size), but for one case whose new search missed the lowest heap, by 2.0 eV.", "doubts": ["Bulk Pd is magnetic in r²SCAN+rVV10 and RPBE, which the real metal isn't."], "energies_eV": {"binding per atom, against lone adatoms": {"r²SCAN+rVV10": 0.39, "RPBE": 0.29, "PBEsol": 0.42}, "binding of the last atom, against a lone adatom": {"r²SCAN+rVV10": 0.73, "RPBE": 0.54, "PBEsol": 0.8}, "energy per atom over the bulk metal": {"r²SCAN+rVV10": 0.99, "RPBE": 0.74, "PBEsol": 1.05}, "binding per atom, against free atoms": {"r²SCAN+rVV10": 3.45, "RPBE": 2.36, "PBEsol": 3.4}}, "agreement_on_the_sign": {"binding per atom, against lone adatoms": "all 3 methods agree"}, "forms_not_found": {"heaped": "Of the heaped structures that r²SCAN+rVV10 followed, 1 became flat."}, "structures_in_r²SCAN+rVV10": {"surface_cell_ang": [[11.53, 0.0], [5.77, 9.99]], "flat": {"shape": "planar", "raised_atoms": 0, "distances_between_neighbours_ang": [2.71, 2.71, 2.71], "each_atom's_nearest_in_the_slab_ang": ["Ag 2.68, Ag 2.68, Ag 2.71", "Ag 2.68, Ag 2.68, Ag 2.71", "Ag 2.68, Ag 2.68, Ag 2.71"], "heights_over_the_clean_slab's_highest_atom_but_H_ang": [2.04, 2.04, 2.04], "largest_move_of_a_slab_atom_but_H_ang": 0.1, "bader_charge_e": -0.4, "atoms'_Hirshfeld_moments_muB": [0.0, 0.0, 0.0], "moment_of_the_cell_muB": 0.0, "work_function_eV": 4.53, "binding_within_the_cluster_lifted_off_and_frozen_eV": 3.77, "binding_of_that_frozen_cluster_to_the_slab_eV": 6.59, "distance_to_its_periodic_image_ang": 8.8, "atoms_from_its_middle_ang": ["Pd -1.36 -0.78 0.00", "Pd 0.00 1.56 0.00", "Pd 1.36 -0.78 0.00"], "nearest_slab_atoms_ang": ["Ag -1.50 0.86 -2.11", "Ag 1.50 0.87 -2.11", "Ag 0.00 -1.74 -2.10", "Ag 0.00 3.37 -2.02", "Ag 2.92 -1.69 -2.02", "Ag -2.92 -1.69 -2.02"]}}, "lone_adatom": {"binding_against_the_free_atom_eV": {"r²SCAN+rVV10": 3.07, "RPBE": 2.07, "PBEsol": 2.97}, "in_r²SCAN+rVV10": {"each_atom's_nearest_in_the_slab_ang": ["Ag 2.62, Ag 2.62, Ag 2.63"], "heights_over_the_clean_slab's_highest_atom_but_H_ang": [1.94], "largest_move_of_a_slab_atom_but_H_ang": 0.08, "bader_charge_e": -0.16, "atoms'_Hirshfeld_moments_muB": [0.0], "moment_of_the_cell_muB": 0.0, "work_function_eV": 4.46}}, "free_atom's_unpaired_electrons": {"r²SCAN+rVV10": 0.0, "RPBE": 0.0, "PBEsol": 0.0}, "bulk_metal_cohesive_energy_eV": {"r²SCAN+rVV10": 4.44, "RPBE": 3.09, "PBEsol": 4.44}, "clean_slab_in_r²SCAN+rVV10": {"work_function_eV": 4.53}, "other_runs": "Those of the lone adatom, the clean slab and the other references are in this pair's record of two atoms, and each smaller cluster's in its own.", "run_times": ["search for a cluster's structures on the learned potential PET-MAD-S v1.6.0 (67 atoms): 252 s on 8 vCPUs (Intel Xeon).", "search for a cluster's structures on the learned potential PET-OMat-S v1.0.0 (67 atoms): 175 s on 8 vCPUs (Intel Xeon).", "r²SCAN+rVV10 points of a first look at a cluster (first steps chosen on PET-MAD-S v1.6.0, corrected to them), in the DFT code, 3 runs (67 atoms): 18 to 20 s each on one H100.", "r²SCAN+rVV10 points of a first look at a cluster (first steps chosen on PET-OMat-S v1.0.0, corrected to them), in the DFT code, 5 runs (67 atoms): 15 to 20 s each on one H100.", "r²SCAN+rVV10 points that relax a cluster (first steps chosen on PET-OMat-S v1.0.0, corrected to them), in the DFT code (67 atoms): 66 s on one H100.", "r²SCAN+rVV10 points that relax a cluster, with the search for lower states (first steps chosen on PET-OMat-S v1.0.0, corrected to them), in the DFT code, 2 runs (67 atoms): 39 to 73 s each on one H100.", "RPBE points that relax a cluster, with the search for lower states (first steps chosen on PET-OMat-S v1.0.0, corrected to them), in the DFT code (67 atoms): 27 s on one H100.", "PBEsol points that relax a cluster, with the search for lower states (first steps chosen on PET-OMat-S v1.0.0, corrected to them), in the DFT code (67 atoms): 28 s on one H100.", "r²SCAN+rVV10 single points of a cluster lifted off its slab, with the search for lower states, in the DFT code (3 atoms): 15 s on one H100."]}